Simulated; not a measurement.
{"material": "amorphous Ge₂₇Sb₁₁As₉Se₅₃", "family": "chalcogenide glasses", "design": {"Ge": 27, "As": 9, "Sb": 11, "Si": 0, "Ga": 0, "chalcogens": {"Se": 100}}, "nominal_atomic_percent": {"Ge": 27, "Sb": 11, "As": 9, "Se": 53.0}, "method": "One small cell of this glass, which a learned potential quenched from the melt. r²SCAN-D3 in the DFT code relaxed the atoms without spin, in a cell whose volume the potential had set, and HSE06 was run on the result. A gap lies between a cell's highest filled and lowest empty levels at Γ. The gap without tail states leaves about four orbitals per hundred atoms out of each band. The formation energy is from the elements' crystals, with no correction. The quench is many orders of magnitude faster than any real melt's, and the glass has no hydrogen or pores, so a deposited film may be denser or lighter. This composition may crystallise or unmix when it is really melted. In tests r²SCAN-D3 lowered the potential's resting cells by 20 to 75 meV/atom, so the potential's structures are approximate.", "check_against_measurements": "None of these values has been checked against measurements.", "atoms_in_the_cell": {"As": 7, "Ge": 22, "Sb": 9, "Se": 43}, "shows_crystalline_order": false, "formation_energy_ev_per_atom": -0.128, "r2scan_gap_ev": 0.578, "r2scan_gap_without_tail_states_ev": 1.382, "hse06_gap_ev": 0.919, "hse06_gap_without_tail_states_ev": 1.81, "relaxation": {"converged": true, "steps": 14, "energy_change_ev": -1.777, "largest_force_left_ev_per_angstrom": 0.028}, "structure_from_the_learned_potential": {"cubic_cell_side_angstrom": 13.334, "positions_angstrom": {"As": [[10.426, 8.82, 10.878], [6.202, 3.355, 4.421], [7.778, 8.014, 0.567], [4.302, 13.31, 7.713], [5.284, 1.065, 0.538], [7.359, 7.642, 2.978], [6.148, 6.25, 13.134]], "Ge": [[8.402, 2.799, 12.894], [4.082, 7.841, 9.6], [12.522, 10.418, 10.182], [12.339, 5.789, 4.959], [9.09, 3.129, 9.553], [11.164, 0.888, 13.121], [12.85, 9.453, 0.515], [9.77, 7.902, 3.927], [12.345, 12.049, 2.248], [8.776, 1.836, 2.668], [6.059, 9.669, 3.504], [7.17, 6.142, 8.557], [4.27, 7.513, 12.088], [8.411, 9.911, 10.046], [1.67, 12.064, 9.627], [12.578, 9.794, 6.459], [10.029, 10.346, 6.522], [0.721, 13.11, 6.257], [6.437, 10.028, 0.131], [11.437, 2.696, 10.355], [11.142, 12.946, 4.387], [1.046, 6.952, 2.63]], "Sb": [[4.144, 8.808, 6.039], [3.098, 4.439, 0.764], [3.558, 0.613, 3.975], [5.16, 1.679, 9.703], [3.991, 4.912, 6.885], [10.342, 6.492, 12.394], [4.707, 12.834, 11.625], [12.015, 2.921, 7.513], [11.007, 7.182, 8.822]], "Se": [[6.608, 11.445, 2.042], [0.973, 1.015, 4.288], [0.893, 10.534, 2.125], [3.152, 0.467, 1.4], [10.106, 5.456, 4.309], [9.016, 11.486, 8.396], [6.958, 1.089, 4.022], [13.119, 5.289, 7.158], [9.549, 3.683, 7.27], [7.693, 1.165, 9.719], [0.723, 9.421, 11.804], [9.008, 0.325, 0.769], [12.849, 8.108, 4.572], [3.873, 3.208, 3.82], [4.871, 3.108, 12.628], [6.571, 8.445, 9.386], [9.188, 11.573, 4.594], [11.757, 13.12, 6.827], [9.082, 8.17, 6.319], [5.592, 6.627, 5.748], [10.923, 10.827, 0.687], [11.302, 0.259, 10.865], [2.267, 6.265, 12.416], [4.79, 5.44, 9.363], [8.198, 5.072, 10.708], [13.271, 8.556, 8.459], [8.162, 3.918, 1.717], [4.888, 6.038, 1.815], [7.541, 11.351, 11.771], [12.263, 7.218, 1.115], [1.387, 10.888, 5.994], [12.203, 5.755, 10.674], [5.839, 3.099, 6.799], [0.428, 4.702, 3.431], [13.128, 0.61, 1.002], [1.97, 0.855, 8.055], [4.025, 11.301, 9.024], [10.763, 1.972, 3.919], [2.152, 13.293, 11.66], [10.946, 3.273, 12.919], [6.141, 10.442, 5.753], [3.719, 9.219, 3.514], [4.103, 9.673, 13.117]]}}, "structure_relaxed_by_dft": {"cubic_cell_side_angstrom": 13.334, "positions_angstrom": {"As": [[10.462, 8.687, 10.807], [6.348, 3.301, 4.594], [7.726, 7.746, 0.704], [4.277, 13.146, 7.942], [5.177, 1.103, 0.524], [7.418, 7.566, 3.131], [6.056, 6.026, 0.054]], "Ge": [[8.094, 2.922, 12.882], [4.134, 7.699, 9.725], [12.534, 10.727, 10.014], [12.574, 6.074, 4.647], [9.334, 3.138, 9.492], [11.007, 1.042, 13.023], [12.774, 9.77, 0.394], [9.903, 8.116, 3.746], [12.302, 12.273, 2.187], [8.662, 1.8, 2.636], [6.074, 9.572, 3.531], [7.084, 5.901, 8.497], [4.272, 7.37, 12.245], [8.351, 9.605, 10.105], [1.564, 12.079, 9.866], [12.587, 9.769, 6.335], [10.042, 10.234, 6.551], [0.776, 13.234, 6.261], [6.515, 9.83, 0.2], [11.788, 2.781, 10.229], [11.116, 12.988, 4.36], [1.264, 7.23, 1.769]], "Sb": [[4.01, 8.739, 6.011], [3.143, 4.252, 1.178], [3.63, 0.633, 4.088], [5.315, 1.523, 9.91], [3.918, 4.66, 7.029], [10.387, 6.448, 12.226], [4.635, 12.781, 11.772], [11.891, 3.07, 7.089], [11.189, 7.024, 8.736]], "Se": [[6.59, 11.357, 2.022], [1.029, 1.169, 4.307], [0.804, 10.788, 2.082], [3.152, 0.34, 1.549], [10.422, 5.621, 3.84], [9.117, 11.282, 8.505], [6.938, 0.981, 4.156], [13.125, 5.418, 6.901], [9.396, 3.743, 7.179], [7.918, 1.138, 9.898], [0.699, 9.687, 11.711], [8.827, 0.388, 0.676], [13.262, 8.356, 4.525], [3.979, 3.217, 4.034], [4.492, 3.093, 12.642], [6.514, 8.397, 9.055], [9.306, 11.454, 4.612], [11.785, 13.163, 6.729], [9.317, 8.055, 6.269], [5.373, 6.437, 5.826], [10.825, 11.087, 0.69], [11.27, 0.17, 10.882], [2.197, 6.148, 12.809], [4.761, 5.255, 9.519], [8.285, 5.099, 10.668], [13.29, 8.702, 8.385], [7.874, 3.869, 1.921], [4.858, 5.953, 2.114], [7.581, 11.134, 11.788], [12.166, 7.542, 0.953], [1.326, 10.991, 5.912], [12.349, 5.696, 10.657], [5.895, 2.969, 6.995], [0.804, 5.128, 3.065], [12.879, 0.967, 1.125], [2.006, 0.836, 8.149], [3.704, 11.097, 9.113], [10.597, 1.966, 3.989], [2.15, 0.25, 11.617], [10.612, 3.37, 12.897], [6.132, 10.233, 5.825], [3.722, 9.112, 3.466], [4.163, 9.517, 13.273]]}}, "run_times": ["a learned potential's quench at 0.5 K/ps in LAMMPS, 4 melts to a run, 4 runs (400 atoms): 6,026 to 7,095 s each on 4 vCPUs (AMD EPYC).", "a learned potential's quench of 6 small cells in LAMMPS (81 atoms): 502 s on 4 vCPUs (AMD EPYC).", "r²SCAN-D3 relaxation, 6 runs (79 to 81 atoms): 149 to 314 s each on 16 vCPUs (AMD EPYC).", "r²SCAN-D3 single point, 6 runs (79 to 81 atoms): 11 to 24 s each on 16 vCPUs (AMD EPYC, Intel Xeon).", "HSE06 single point, 6 runs (79 to 81 atoms): 29 to 52 s each on 16 vCPUs (AMD EPYC, Intel Xeon)."]}